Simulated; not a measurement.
{"material": "amorphous Sb₂₃As₉Se₆₈", "family": "chalcogenide glasses", "design": {"Ge": 0, "As": 9, "Sb": 23, "Si": 0, "Ga": 0, "chalcogens": {"Se": 100}}, "nominal_atomic_percent": {"Sb": 23, "As": 9, "Se": 68.0}, "method": "One small cell of this glass. Two learned potentials were used, both NEPs fitted to r²SCAN-D3. The second is the first, fitted further with 1,739 structures of Sb with S, Se or Te. The second quenched this cell from the melt, at the density of its own larger glasses. The first's quench, which is also among the runs, only gave the glass's own record its density. r²SCAN-D3 in the DFT code relaxed the atoms without spin, with the volume held, and HSE06 was run on the result. A gap lies between a cell's highest filled and lowest empty levels at Γ. The gap without tail states leaves about four orbitals per hundred atoms out of each band. The formation energy is from the elements' crystals, with no correction. The quench is many orders of magnitude faster than any real melt's, and the glass has no hydrogen or pores, so a deposited film may be denser or lighter. This composition may crystallise or unmix when it is really melted. The potentials' structures are approximate, which can leave the gaps a little too narrow, and the second's haven't been compared with measurements. No glass with Sb and without Ge was compared with measurements.", "check_against_measurements": "None of these values has been checked against measurements.", "atoms_in_the_cell": {"As": 8, "Sb": 18, "Se": 55}, "shows_crystalline_order": false, "formation_energy_ev_per_atom": -0.097, "r2scan_gap_ev": null, "r2scan_gap_without_tail_states_ev": 1.503, "hse06_gap_ev": null, "hse06_gap_without_tail_states_ev": 1.954, "relaxation": {"converged": true, "largest_force_left_ev_per_angstrom": 0.037}, "structure_from_the_learned_potential": {"cubic_cell_side_angstrom": 13.469, "positions_angstrom": {"As": [[11.136, 1.556, 9.035], [6.173, 10.807, 7.274], [6.661, 4.303, 11.681], [7.784, 8.034, 3.347], [7.094, 6.237, 1.699], [2.963, 5.996, 2.482], [6.692, 4.185, 4.235], [10.731, 4.729, 3.108]], "Sb": [[0.825, 13.353, 8.038], [5.313, 2.095, 1.417], [13.17, 6.361, 9.718], [2.723, 8.528, 8.918], [7.067, 9.701, 10.562], [10.821, 7.765, 6.406], [2.076, 13.188, 2.357], [1.812, 9.578, 5.321], [3.702, 11.918, 10.73], [0.661, 0.86, 11.756], [11.779, 9.607, 10.974], [4.602, 9.422, 2.816], [1.852, 9.612, 13.406], [9.883, 11.564, 8.019], [13.455, 3.572, 0.788], [3.587, 5.956, 11.485], [7.582, 0.267, 4.186], [9.777, 4.569, 7.858]], "Se": [[2.171, 5.439, 9.323], [7.83, 13.288, 12.432], [4.529, 3.476, 3.616], [4.365, 3.5, 11.879], [11.57, 7.983, 3.881], [12.941, 2.111, 7.603], [12.757, 5.961, 3.636], [5.659, 0.513, 12.411], [2.576, 0.49, 6.105], [1.277, 3.788, 4.964], [2.346, 1.145, 9.776], [13.31, 3.359, 11.67], [9.648, 0.587, 7.429], [9.801, 5.815, 10.207], [5.766, 7.785, 4.58], [12.107, 13.191, 10.295], [8.038, 2.614, 3.027], [4.721, 9.66, 11.726], [12.081, 5.506, 6.973], [9.952, 8.187, 0.489], [1.244, 11.106, 11.343], [11.07, 4.697, 0.746], [3.108, 11.098, 8.258], [9.323, 12.857, 2.188], [3.459, 11.518, 0.816], [9.998, 8.069, 9.605], [13.056, 7.654, 12.086], [8.647, 6.361, 6.309], [9.02, 1.738, 11.723], [2.72, 1.714, 0.815], [6.761, 3.298, 6.561], [3.759, 11.135, 4.663], [1.919, 8.213, 2.975], [7.945, 7.228, 13.131], [7.59, 2.693, 10.11], [10.329, 11.144, 3.375], [13.308, 10.427, 1.433], [6.803, 12.007, 9.281], [2.653, 2.778, 6.568], [6.099, 1.096, 6.403], [0.122, 1.977, 3.926], [8.339, 10.718, 6.069], [1.49, 5.732, 0.552], [6.22, 8.63, 8.35], [13.236, 12.736, 1.123], [0.134, 8.68, 8.48], [11.949, 12.411, 4.595], [4.836, 6.812, 1.068], [7.12, 10.047, 2.248], [5.445, 13.336, 2.758], [12.162, 11.178, 6.597], [5.89, 6.012, 10.177], [3.169, 7.746, 6.484], [9.963, 10.236, 12.854], [11.25, 2.442, 3.856]]}}, "structure_relaxed_by_dft": {"cubic_cell_side_angstrom": 13.469, "positions_angstrom": {"As": [[11.277, 1.717, 9.203], [6.199, 10.778, 7.356], [6.73, 4.335, 11.547], [7.697, 7.991, 3.474], [7.162, 6.091, 1.911], [3.414, 5.701, 2.595], [6.38, 4.225, 4.504], [10.586, 4.887, 2.854]], "Sb": [[1.001, 0.279, 7.842], [5.662, 1.743, 0.944], [13.115, 6.228, 9.837], [2.692, 8.399, 8.589], [6.72, 8.948, 10.477], [10.729, 7.856, 6.508], [2.356, 13.175, 2.257], [1.564, 9.521, 4.937], [3.602, 11.561, 10.594], [0.927, 0.766, 11.611], [11.636, 9.39, 11.021], [4.595, 9.363, 2.771], [1.621, 9.677, 0.098], [9.882, 11.569, 8.243], [0.174, 3.155, 0.761], [3.617, 5.886, 11.602], [7.491, 0.241, 4.318], [9.89, 4.517, 7.626]], "Se": [[2.166, 5.437, 9.472], [8.248, 13.382, 12.529], [4.49, 3.446, 3.243], [4.517, 3.422, 11.801], [11.705, 8.24, 4.068], [12.951, 2.395, 7.621], [12.536, 6.32, 3.012], [5.963, 0.12, 12.318], [2.609, 1.591, 5.885], [1.183, 4.857, 4.77], [2.633, 1.17, 9.641], [13.371, 3.219, 11.624], [9.559, 0.617, 7.823], [9.597, 5.661, 10.032], [5.557, 7.582, 4.562], [12.459, 13.217, 10.045], [8.04, 2.703, 3.647], [4.331, 9.203, 11.564], [12.105, 5.679, 6.956], [9.973, 8.29, 0.93], [1.084, 11.092, 11.338], [11.227, 4.093, 0.696], [3.07, 11.029, 8.092], [9.456, 13.244, 2.597], [3.487, 11.424, 0.703], [9.846, 7.948, 9.479], [12.777, 7.458, 12.235], [8.636, 6.225, 6.198], [9.131, 2.048, 11.787], [3.047, 1.644, 0.642], [5.966, 3.15, 6.73], [3.701, 10.988, 4.675], [1.777, 8.179, 2.748], [8.631, 6.537, 0.065], [7.69, 2.656, 10.066], [10.63, 11.491, 3.497], [13.209, 10.75, 1.548], [6.825, 11.542, 9.548], [2.446, 3.787, 6.577], [5.212, 1.078, 6.204], [0.065, 2.944, 3.903], [8.457, 10.719, 6.272], [1.75, 5.293, 0.738], [6.068, 8.441, 8.008], [13.4, 13.062, 1.145], [0.023, 8.53, 8.582], [12.177, 12.586, 4.953], [5.022, 6.687, 0.954], [7.153, 10.071, 2.436], [5.656, 13.166, 2.566], [12.156, 11.214, 6.833], [5.843, 6.023, 10.055], [2.694, 7.502, 6.156], [9.785, 10.01, 12.856], [11.225, 3.058, 4.318]]}}, "notes_on_the_results": {"why_null": "Values of r2scan_gap_ev and hse06_gap_ev that aren't known to be sound are left out."}, "run_times": ["the first learned potential's quench at 0.5 K/ps in LAMMPS, 4 melts to a run, 4 runs (400 atoms): 4,205 to 4,381 s each on 4 vCPUs (Intel Xeon).", "the second learned potential's quench at 0.5 K/ps in LAMMPS, 16 melts to a run: 7,398 s on 16 vCPUs (AMD EPYC).", "the second learned potential's quench of small cells in LAMMPS, 6 cells to a run: 102 s on 8 vCPUs (Intel Xeon).", "r²SCAN-D3 relaxation of the atoms in the DFT code, 6 cells to a run: 326 s on 16 vCPUs (AMD EPYC).", "HSE06 single point, 6 cells to a run: 255 s on 16 vCPUs (Intel Xeon).", "r²SCAN-D3 single point, 6 cells to a run: 75 s on 16 vCPUs (Intel Xeon)."]}